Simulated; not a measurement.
{"formula": "Mg2GaGe", "space_group": "Amm2", "property": "plasma frequency and Fermi velocity", "method": {"name": "r²SCAN", "program": "The DFT code and BoltzTraP2 26.3.1", "known_error": "In our tests on 28 metals, its plasma frequencies missed the measured ones by 13% in the median and were mostly too high, most of all in the magnets Fe and FeSn, at 1.7 and 2.6 times the measured."}, "notes": ["BoltzTraP2 interpolated the bands from 424 irreducible k-points. The sums over the Fermi surface are at 300 K, without spin–orbit coupling. The plasma frequency is Drude's, unscreened. All electrons are taken to have one mean free path λ, which isn't calculated. Correlations that make electrons heavier are left out."], "values": {"plasma_frequency_eV": 4.76, "rms_fermi_velocity_1e5_m_per_s": 10.3, "resistivity_times_mean_free_path_1e-16_ohm_m2": 23.2, "lowest_plasma_frequency_eV": 3.91, "highest_plasma_frequency_eV": 5.98, "resistivity_times_mean_free_path_along_best_axis_1e-16_ohm_m2": 15.7, "resistivity_times_mean_free_path_along_worst_axis_1e-16_ohm_m2": 31.0}, "structure": {"cell": {"a": 3.981, "b": 4.135, "c": 9.574}, "sites": [["Mg", "2a", 0, 0, 0], ["Mg", "2b", 0.5, 0, 0.2707], ["Ga", "2a", 0, 0, 0.7183], ["Ge", "2b", 0.5, 0, 0.554]], "relaxed_in": "r²SCAN", "starting_structure": "a guess, made by putting other elements into a structure that a learned potential had relaxed, and scaling its cell"}, "ground_state": {"method": "r²SCAN", "program": "dft", "energy_above_hull_meV_per_atom": 72, "magnetic_order": "none"}, "notes_on_the_results": {"notes": ["The plasma frequency is 5.98 eV along b, 4.11 along a and 3.91 along c, with a root mean square of 4.76. On their own k-mesh, these sums have 0.16 states per eV and atom at the Fermi level.", "The resistivity times λ is 15.7 × 10⁻¹⁶ Ω m² along b, 29.9 along a and 31.0 along c, with a harmonic mean of 23.2."]}, "run_times": {"this_property": ["r²SCAN single point with band energies, 3 runs (4 atoms, 576 k-points): from 15 s (bands at 168 k-points) to 20 s (bands at 424 k-points) on 4 vCPUs (AMD EPYC), summing to 54 s.", "BoltzTraP2, band interpolation and Boltzmann transport, 2 runs (4 atoms, 3 bands): 5 s (168 irreducible k-points) and 6 s (424 irreducible k-points) on 4 vCPUs (AMD EPYC).", "Together these used 4.3 vCPU-minutes."]}}